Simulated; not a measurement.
{"material": "P2₁/c La₂SiO₅(10-1) on Pca2₁ HfO₂(110)", "family": "junctions of semiconductors and insulators", "design": {"substrate": "HfO2 Pca2_1", "film": "La2SiO5", "fit": 1}, "method": "One abrupt interface between two stoichiometric slabs in vacuum, at 0 K, with the film strained to the substrate. Indices are on the axes of each space group's standard setting. Each crystal was relaxed beforehand in r²SCAN+rVV10 in VASP. The learned potential PET-MAD ranked its faces and endings, and with D3 chose the arrangement, and but for magnetic metals and some other magnets set the film's thinning and inner displacements and each slab's far face, which DFT holds as they are. r²SCAN+rVV10 in our DFT code (PAW, 480 eV, dipole correction) relaxed up to 6 Å on each side of the interface, and the same atoms of each slab alone, for up to three pairs of endings. The values are those of the pair with the highest work of separation less the cost of its two cuts, which is the potential's less what the bare slabs gain in DFT. Band edges are those of the unstrained bulk crystals in HSE06, plus any spin–orbit shift from r²SCAN in VASP, lined up by the atoms' potentials in each slab's middle, and followed to the interface along any field there.", "check_against_measurements": {"summary": "The valence offsets were compared with published measurements on 103 pairs, whatever face was measured, and the conduction offsets on 40, many of them derived from measured gaps. They were 0.91 and 0.93 eV off (root mean square). Half of the valence offsets were within 0.38 eV, but 19 missed by over 1 eV, and the worst by 3.9 eV. Sorted afterwards, those with a face that is said to be made neutral by a partly filled plane, or with a warning of a field, did no better than predicting no change, and those with a gap of over 6 eV were about 1.2 eV off. The work and the dipole are unchecked. About a fifth of the library was added after this comparison: most of its magnets, ordered alloys and semimetals, every crystal of over 24 atoms, and those with Pr, Nd or a noble gas.", "properties": {"valence offset": {"bar": "missed, with a mean error in a change of 0.92 eV, against a bar of 0.35 and 1.76 for predicting no change", "least_change_taken_as_resolved": "0.95 eV"}, "conduction offset": {"bar": "missed, with a mean error in a change of 0.70 eV, against a bar of 0.35 and 1.42 for predicting no change", "least_change_taken_as_resolved": "0.95 eV"}}}, "warnings": ["Only those faces of La₂SiO₅ that have small cells were tried, so it may have one of lower energy.", "Nothing tests how far the two crystals would react in time, or whether this interface could be grown. Other faces, endings or oxygen contents can give very different values."], "caution": "Some of these results are doubtful; see the notes after them.", "substrate": {"formula": "HfO2", "space_group": "Pca2_1", "lattice_lengths_A": [5.223, 5.015, 5.037], "face": "(110)", "cells_in_the_ending": 1, "outer_planes_before_relaxing": "HfO₃, Hf at 0.4 Å, O at 0.9 Å, O at 1.3 Å", "on_the_relaxed_bare_face": "each element's outermost atom lies at a depth of 0.0 Å for O and 0.4 Å for Hf", "hse06_gap_eV": 6.04, "r2scan_rvv10_gap_without_spin_orbit_coupling_eV": 4.95, "spin_orbit_coupling_included": true, "bare_ionisation_energy_eV": 7.11, "bare_electron_affinity_eV": 1.07}, "film": {"formula": "La2SiO5", "space_group": "P2_1/c", "lattice_lengths_A": [9.279, 7.502, 7.012], "face": "(10-1)", "cells_in_the_ending": 1, "outer_planes_before_relaxing": "O₂, O₃ at 0.4 Å, La₂Si at 1.0 Å, La₂Si at 1.3 Å", "on_the_relaxed_bare_face": "each element's outermost atom lies at a depth of 0.0 Å for O, 0.8 Å for La and 1.1 Å for Si", "note": "The lattice lengths are the unstrained crystal's, and the bare levels the strained film's.", "hse06_gap_eV": 6.24, "r2scan_rvv10_gap_without_spin_orbit_coupling_eV": 5.07, "spin_orbit_coupling_included": true, "bare_ionisation_energy_eV": 6.9, "bare_electron_affinity_eV": 0.66}, "fit": "1 cell of La₂SiO₅(10-1) on 2 of HfO₂(110), with [010] along [1-10], in 72.9 Å² and 216 atoms; the film is strained by +4.1% and −3.5% in the plane and −0.2% along its normal", "values": {"valence_offset_eV": 0.26, "conduction_offset_eV": 0.46, "work_of_separation_J_per_m2": 1.85, "shortest_distance_across_A": 2.05, "interface_dipole_eV": 0.05, "alignment": "staggered (type II), with the lower conduction edge in HfO₂ and the higher valence edge in La₂SiO₅"}, "standard_errors": {}, "definitions": {"valence_offset_eV": "The film's valence edge less the substrate's.", "conduction_offset_eV": "The film's conduction edge less the substrate's.", "work_of_separation_J_per_m2": "The energy to part the interface into two relaxed slabs, with the film still strained.", "shortest_distance_across_A": "The shortest distance between an atom of the substrate and one of the film.", "interface_dipole_eV": "How far joining raises the film's levels against the substrate's, from where a common vacuum level puts them."}, "search": ["the learned potential PET-MAD, with D3's dispersion, relaxed 64 placings of 2 pairs of endings, and has a work of separation of 1.96 J/m² for this one", "HfO₂ ends, before relaxing and in one cell of its face, in HfO₃, Hf at 0.4 Å, O at 0.9 Å, O at 1.3 Å", "La₂SiO₅ ends, before relaxing and in one cell of its face, in O₂, O₃ at 0.4 Å, La₂Si at 1.0 Å, La₂Si at 1.3 Å"], "other_endings": ["in the same DFT with HfO₂ ending in O, Hf₂O at 0.6 Å, O₂ at 0.9 Å, HfO₃ at 2.4 Å, which ranks 0.29 J/m² behind: valence offset +0.23 eV, conduction offset +0.44 eV, dipole −0.04 eV and work of separation 1.69 J/m², with a bare ionisation energy of 7.18 eV for HfO₂ and O–Hf nearest across (its joined cell's furthest atom, of O, moved 1.12 Å; less sure, for the start of a reaction or of mixing)"], "bonding": "shortest distance across 2.05 Å (O–Hf, the film's atom first); contacts within 1.17 times their covalent radii and 0.7 Å of both atoms' shortest: O–Hf 5.5 per nm² at 2.05–2.15 Å, La–O 8.2 per nm² at 2.30–2.87 Å", "structure": {"cell_A": [[0.0, 7.24, 0.0], [-10.074, 0.0, 0.0], [0.0, 0.0, 50.4]], "symbols": "O O O Hf Hf O O Hf Hf O O O O O O Hf Hf O O Hf Hf O O O O O O Hf Hf O O Hf Hf O O O O O O Hf Hf O O Hf Hf O O O O O O Hf Hf O O Hf Hf O O O O O O Hf Hf O O Hf Hf O O O O O O Hf Hf O O Hf Hf O O O O O O Hf Hf O O Hf Hf O O O O O O Hf Hf O O Hf Hf O O O O O O Hf Hf O O Hf Hf O O O O O O O O La La Si Si La La O O O O O O O O O O La La Si Si La La O O O O O O O O O O La La Si Si La La O O O O O O O O O O La La Si Si La La O O O O O O O O O O La La Si Si La La O O O O O O O O O O La La Si Si La La O O O O O", "substrate_atoms": 120, "positions_from_the_learned_potential_A": [[-3.82, 3.31, 7.07], [-1.64, 0.47, 7.1], [-1.22, 3.24, 7.25], [-5.0, 4.9, 7.52], [-5.1, 1.58, 7.55], [-4.19, 6.81, 7.59], [-1.77, 5.32, 8.41], [-2.51, 3.36, 8.82], [-2.5, 7.16, 8.85], [-3.76, 1.67, 9.17], [-4.29, 4.51, 9.28], [-1.22, 1.63, 9.28], [-3.78, 6.79, 10.65], [-1.81, 3.94, 10.7], [-1.26, 6.7, 10.79], [-5.02, 1.24, 10.96], [-5.06, 5.04, 11.11], [-4.33, 3.07, 11.56], [-1.82, 1.58, 12.0], [-2.52, 6.87, 12.51], [-2.52, 3.38, 12.64], [-3.78, 5.2, 12.78], [-4.34, 0.69, 12.86], [-1.26, 5.09, 12.89], [-3.78, 3.04, 14.3], [-1.82, 0.19, 14.33], [-1.26, 2.92, 14.41], [-5.03, 4.74, 14.55], [-5.03, 1.25, 14.68], [-4.34, 6.54, 15.19], [-1.82, 5.05, 15.62], [-2.52, 3.11, 16.12], [-2.52, 6.85, 16.25], [-3.78, 1.43, 16.4], [-4.34, 4.16, 16.47], [-1.26, 1.32, 16.51], [-3.78, 6.51, 17.91], [-1.82, 3.67, 17.95], [-1.26, 6.39, 18.02], [-5.03, 0.98, 18.17], [-5.03, 4.72, 18.3], [-4.33, 2.78, 18.8], [-1.8, 1.3, 19.25], [-2.5, 6.58, 19.73], [-2.51, 3.09, 19.86], [-3.78, 4.92, 20.03], [-4.3, 0.42, 20.09], [-1.25, 4.77, 20.16], [-3.75, 2.78, 21.54], [-1.83, 7.14, 21.55], [-1.26, 2.64, 21.71], [-5.0, 4.45, 21.81], [-5.01, 1.0, 21.89], [-4.36, 6.29, 22.43], [-1.75, 4.82, 23.03], [-2.5, 2.83, 23.41], [-2.62, 6.64, 23.44], [-3.8, 1.21, 23.6], [-4.27, 3.87, 23.75], [-1.31, 0.95, 23.84], [-8.86, 3.31, 7.07], [-6.67, 0.47, 7.1], [-6.25, 3.24, 7.25], [-10.04, 4.9, 7.52], [-0.06, 1.58, 7.55], [-9.23, 6.81, 7.59], [-6.81, 5.32, 8.41], [-7.55, 3.36, 8.82], [-7.53, 7.16, 8.85], [-8.8, 1.67, 9.17], [-9.32, 4.51, 9.28], [-6.26, 1.63, 9.28], [-8.82, 6.79, 10.65], [-6.85, 3.94, 10.7], [-6.3, 6.7, 10.79], [-10.05, 1.24, 10.96], [-0.02, 5.04, 11.11], [-9.37, 3.07, 11.56], [-6.86, 1.58, 12.0], [-7.55, 6.87, 12.51], [-7.55, 3.38, 12.64], [-8.81, 5.2, 12.78], [-9.38, 0.69, 12.86], [-6.29, 5.09, 12.89], [-8.81, 3.04, 14.3], [-6.86, 0.19, 14.33], [-6.29, 2.92, 14.41], [-10.07, 4.74, 14.55], [-10.07, 1.25, 14.68], [-9.38, 6.54, 15.19], [-6.86, 5.05, 15.62], [-7.55, 3.11, 16.12], [-7.55, 6.85, 16.25], [-8.81, 1.43, 16.4], [-9.38, 4.16, 16.47], [-6.29, 1.32, 16.51], [-8.81, 6.51, 17.91], [-6.86, 3.67, 17.95], [-6.29, 6.39, 18.02], [-10.07, 0.98, 18.17], [-10.07, 4.72, 18.3], [-9.37, 2.78, 18.78], [-6.84, 1.28, 19.26], [-7.58, 6.57, 19.71], [-7.56, 3.09, 19.85], [-8.82, 4.9, 20.04], [-9.39, 0.4, 20.13], [-6.3, 4.8, 20.16], [-8.79, 2.71, 21.51], [-6.81, 7.08, 21.52], [-6.27, 2.68, 21.62], [-10.07, 4.4, 21.88], [-0.04, 0.95, 22.0], [-9.38, 6.22, 22.45], [-6.68, 4.76, 23.2], [-7.53, 2.77, 23.3], [-7.61, 6.64, 23.33], [-8.78, 1.12, 23.61], [-9.28, 3.74, 23.72], [-6.28, 1.0, 23.62], [-0.36, 6.73, 43.33], [-6.76, 3.46, 43.0], [-4.21, 4.65, 42.83], [-9.17, 2.0, 42.72], [-4.15, 0.9, 42.61], [-9.02, 4.49, 42.5], [-2.61, 6.39, 42.41], [-9.85, 0.6, 42.26], [-5.67, 4.32, 42.16], [-2.9, 2.72, 41.92], [-6.46, 1.2, 41.96], [-1.23, 4.46, 41.69], [-6.45, 5.62, 41.59], [-1.14, 0.95, 41.36], [-8.71, 6.99, 41.43], [-5.21, 3.18, 41.03], [-8.84, 4.13, 40.21], [-5.28, 0.35, 39.87], [-2.86, 6.27, 39.88], [-7.5, 1.79, 39.69], [-2.66, 2.78, 39.61], [-7.51, 6.27, 39.4], [-1.09, 4.55, 39.28], [-8.29, 3.05, 39.09], [-4.22, 6.68, 39.03], [-1.32, 0.92, 38.85], [-4.99, 2.62, 38.74], [-9.85, 6.38, 38.5], [-4.99, 5.41, 38.42], [-9.66, 2.65, 38.26], [-7.26, 3.97, 38.21], [-3.64, 0.52, 37.92], [-7.33, 6.8, 37.03], [-3.72, 3.36, 36.74], [-1.31, 4.68, 36.69], [-5.98, 1.92, 36.54], [-1.14, 0.95, 36.46], [-5.99, 4.72, 36.18], [-9.65, 6.39, 36.09], [-6.77, 0.65, 35.93], [-2.68, 4.26, 35.86], [-9.86, 2.76, 35.68], [-3.43, 1.08, 35.59], [-8.33, 4.55, 35.31], [-3.46, 5.51, 35.24], [-8.13, 1.01, 35.08], [-5.71, 7.02, 35.04], [-2.11, 3.18, 34.74], [-5.81, 4.14, 33.85], [-2.2, 0.31, 33.56], [-9.87, 6.31, 33.51], [-4.46, 1.81, 33.35], [-9.67, 2.77, 33.28], [-4.48, 6.24, 33.0], [-8.14, 4.56, 32.91], [-5.25, 3.06, 32.74], [-1.15, 6.67, 32.66], [-8.34, 0.93, 32.5], [-1.94, 2.6, 32.41], [-6.78, 6.37, 32.13], [-1.94, 5.4, 32.06], [-6.61, 2.65, 31.9], [-4.2, 3.97, 31.85], [-0.59, 0.52, 31.56], [-4.28, 6.8, 30.67], [-0.69, 3.38, 30.34], [-8.33, 4.54, 30.38], [-2.98, 1.89, 30.09], [-8.16, 0.97, 30.11], [-3.04, 4.68, 29.83], [-6.6, 6.33, 29.74], [-3.79, 0.63, 29.51], [-9.69, 4.27, 29.48], [-6.82, 2.81, 29.28], [-0.32, 1.08, 29.26], [-5.26, 4.41, 29.18], [-0.27, 5.67, 28.97], [-5.2, 0.97, 28.7], [-2.78, 6.93, 28.62], [-9.19, 3.17, 28.33], [-2.3, 4.2, 27.64], [-9.06, 0.35, 27.01], [-7.28, 5.49, 27.62], [-1.54, 1.65, 27.12], [-6.99, 2.86, 25.38], [-1.45, 6.24, 26.76], [-5.42, 4.56, 25.59], [-2.47, 2.91, 26.69], [-8.31, 6.19, 26.6], [-5.18, 0.88, 25.63], [-9.52, 2.71, 25.87], [-3.48, 6.35, 25.36], [-9.48, 5.19, 26.1], [-4.06, 2.68, 26.46], [-1.8, 3.38, 25.27], [-7.19, 6.49, 25.36]], "relaxed_positions_A": [[-3.82, 3.31, 7.07], [-1.64, 0.47, 7.1], [-1.22, 3.24, 7.25], [-5.0, 4.9, 7.52], [-5.1, 1.58, 7.55], [-4.19, 6.81, 7.59], [-1.77, 5.32, 8.41], [-2.51, 3.36, 8.82], [-2.5, 7.16, 8.85], [-3.76, 1.67, 9.17], [-4.29, 4.51, 9.28], [-1.22, 1.63, 9.28], [-3.78, 6.79, 10.65], [-1.81, 3.94, 10.7], [-1.26, 6.7, 10.79], [-5.02, 1.24, 10.96], [-5.06, 5.04, 11.11], [-4.33, 3.07, 11.56], [-1.82, 1.58, 12.0], [-2.52, 6.87, 12.51], [-2.52, 3.38, 12.64], [-3.78, 5.2, 12.78], [-4.34, 0.69, 12.86], [-1.26, 5.09, 12.89], [-3.78, 3.04, 14.3], [-1.82, 0.19, 14.33], [-1.26, 2.92, 14.41], [-5.03, 4.74, 14.55], [-5.03, 1.25, 14.68], [-4.34, 6.54, 15.19], [-1.82, 5.05, 15.62], [-2.52, 3.11, 16.12], [-2.52, 6.85, 16.25], [-3.78, 1.43, 16.4], [-4.34, 4.16, 16.47], [-1.26, 1.32, 16.51], [-3.78, 6.51, 17.91], [-1.82, 3.67, 17.95], [-1.26, 6.39, 18.02], [-5.03, 0.98, 18.17], [-5.03, 4.72, 18.3], [-4.34, 2.78, 18.8], [-1.82, 1.29, 19.24], [-2.5, 6.58, 19.74], [-2.51, 3.09, 19.87], [-3.78, 4.92, 20.02], [-4.32, 0.4, 20.08], [-1.25, 4.77, 20.16], [-3.75, 2.77, 21.53], [-1.85, 7.15, 21.55], [-1.26, 2.63, 21.71], [-5.01, 4.44, 21.83], [-5.01, 1.0, 21.88], [-4.38, 6.28, 22.42], [-1.77, 4.81, 23.0], [-2.51, 2.82, 23.41], [-2.64, 6.62, 23.44], [-3.8, 1.2, 23.58], [-4.3, 3.85, 23.76], [-1.31, 0.92, 23.84], [-8.86, 3.31, 7.07], [-6.67, 0.47, 7.1], [-6.25, 3.24, 7.25], [-10.04, 4.9, 7.52], [-0.06, 1.58, 7.55], [-9.23, 6.81, 7.59], [-6.81, 5.32, 8.41], [-7.55, 3.36, 8.82], [-7.53, 7.16, 8.85], [-8.8, 1.67, 9.17], [-9.32, 4.51, 9.28], [-6.26, 1.63, 9.28], [-8.82, 6.79, 10.65], [-6.85, 3.94, 10.7], [-6.3, 6.7, 10.79], [-10.05, 1.24, 10.96], [-0.02, 5.04, 11.11], [-9.37, 3.07, 11.56], [-6.86, 1.58, 12.0], [-7.55, 6.87, 12.51], [-7.55, 3.38, 12.64], [-8.81, 5.2, 12.78], [-9.38, 0.69, 12.86], [-6.29, 5.09, 12.89], [-8.81, 3.04, 14.3], [-6.86, 0.19, 14.33], [-6.29, 2.92, 14.41], [-10.07, 4.74, 14.55], [-10.07, 1.25, 14.68], [-9.38, 6.54, 15.19], [-6.86, 5.05, 15.62], [-7.55, 3.11, 16.12], [-7.55, 6.85, 16.25], [-8.81, 1.43, 16.4], [-9.38, 4.16, 16.47], [-6.29, 1.32, 16.51], [-8.81, 6.51, 17.91], [-6.86, 3.67, 17.95], [-6.29, 6.39, 18.02], [-10.07, 0.98, 18.17], [-10.07, 4.72, 18.3], [-9.38, 2.78, 18.78], [-6.86, 1.28, 19.24], [-7.58, 6.57, 19.71], [-7.56, 3.09, 19.85], [-8.82, 4.9, 20.02], [-9.4, 0.38, 20.12], [-6.3, 4.79, 20.16], [-8.79, 2.7, 21.5], [-6.82, 7.09, 21.51], [-6.27, 2.67, 21.6], [-10.07, 4.39, 21.89], [-0.05, 0.94, 22.0], [-9.38, 6.22, 22.44], [-6.71, 4.75, 23.15], [-7.52, 2.77, 23.31], [-7.61, 6.63, 23.32], [-8.78, 1.12, 23.61], [-9.28, 3.73, 23.71], [-6.28, 0.99, 23.61], [-0.35, 6.73, 43.33], [-6.75, 3.45, 43.0], [-4.21, 4.64, 42.83], [-9.16, 1.99, 42.73], [-4.15, 0.89, 42.61], [-9.01, 4.48, 42.5], [-2.61, 6.38, 42.41], [-9.84, 0.59, 42.26], [-5.66, 4.32, 42.16], [-2.89, 2.72, 41.92], [-6.45, 1.19, 41.96], [-1.23, 4.46, 41.69], [-6.44, 5.61, 41.59], [-1.13, 0.94, 41.36], [-8.7, 6.98, 41.43], [-5.2, 3.17, 41.03], [-8.83, 4.13, 40.21], [-5.27, 0.35, 39.87], [-2.85, 6.26, 39.88], [-7.49, 1.78, 39.69], [-2.66, 2.77, 39.61], [-7.51, 6.27, 39.4], [-1.09, 4.55, 39.28], [-8.28, 3.04, 39.09], [-4.21, 6.67, 39.03], [-1.31, 0.92, 38.85], [-4.98, 2.61, 38.74], [-9.84, 6.37, 38.5], [-4.98, 5.4, 38.42], [-9.65, 2.64, 38.26], [-7.25, 3.96, 38.21], [-3.63, 0.52, 37.92], [-7.33, 6.79, 37.03], [-3.71, 3.35, 36.74], [-1.31, 4.67, 36.69], [-5.97, 1.92, 36.54], [-1.13, 0.95, 36.46], [-5.98, 4.71, 36.18], [-9.65, 6.38, 36.09], [-6.76, 0.65, 35.93], [-2.67, 4.25, 35.86], [-9.85, 2.76, 35.68], [-3.43, 1.07, 35.59], [-8.32, 4.55, 35.31], [-3.45, 5.51, 35.24], [-8.12, 1.0, 35.08], [-5.71, 7.01, 35.04], [-2.11, 3.18, 34.74], [-5.8, 4.13, 33.85], [-2.19, 0.3, 33.56], [-9.86, 6.3, 33.51], [-4.45, 1.8, 33.35], [-9.66, 2.76, 33.29], [-4.48, 6.23, 33.0], [-8.13, 4.55, 32.92], [-5.24, 3.06, 32.74], [-1.15, 6.66, 32.66], [-8.33, 0.92, 32.5], [-1.93, 2.6, 32.41], [-6.77, 6.36, 32.13], [-1.94, 5.39, 32.06], [-6.6, 2.64, 31.9], [-4.2, 3.96, 31.85], [-0.58, 0.52, 31.56], [-4.27, 6.79, 30.67], [-0.68, 3.38, 30.32], [-8.32, 4.54, 30.36], [-2.97, 1.89, 30.07], [-8.14, 0.94, 30.1], [-3.03, 4.67, 29.83], [-6.58, 6.32, 29.75], [-3.78, 0.62, 29.5], [-9.68, 4.27, 29.46], [-6.8, 2.79, 29.32], [-0.32, 1.08, 29.28], [-5.24, 4.4, 29.1], [-0.25, 5.67, 28.95], [-5.19, 0.95, 28.67], [-2.76, 6.92, 28.62], [-9.16, 3.17, 28.32], [-2.29, 4.19, 27.62], [-9.04, 0.35, 26.99], [-7.24, 5.49, 27.6], [-1.52, 1.64, 27.1], [-6.97, 2.85, 25.38], [-1.43, 6.24, 26.76], [-5.41, 4.55, 25.7], [-2.45, 2.9, 26.68], [-8.29, 6.18, 26.59], [-5.19, 0.88, 25.63], [-9.5, 2.69, 25.89], [-3.5, 6.34, 25.35], [-9.46, 5.18, 26.09], [-4.04, 2.66, 26.44], [-1.79, 3.36, 25.26], [-7.18, 6.47, 25.34]], "largest_force_eV_per_A": 0.062}, "notes_on_the_results": {"warnings": ["The joined cell has rearranged, moving an atom of O in La₂SiO₅ by 1.6 Å, and another search could end elsewhere."]}, "run_times": ["structure search with the learned potential PET-MAD and D3 (216 atoms): 620 s on 16 vCPUs (Intel Xeon).", "r²SCAN+rVV10 potentials and edges of a bulk crystal in our DFT code, 2 runs (12 to 32 atoms): 10 to 19 s each on 16 vCPUs (Intel Xeon).", "HSE06 band edges of a bulk crystal in our DFT code (12 atoms): 11 s on 16 vCPUs (AMD EPYC).", "HSE06 band edges of a bulk crystal in our DFT code (32 atoms): 12 s on 60 vCPUs (AMD EPYC).", "r²SCAN+rVV10 relaxation of a slab in our DFT code, 5 runs (96 to 216 atoms): 95 to 983 s each on 16 vCPUs (AMD EPYC, Intel Xeon).", "r²SCAN+rVV10 single point of a slab in our DFT code, 5 runs (96 to 216 atoms): 63 to 514 s each on 16 vCPUs (Intel Xeon)."]}